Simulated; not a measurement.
{"reaction": "SiH3N(CH3)2 + CH3SH → SiH2(N(CH3)2)(SCH3) + H2", "what": "Protolysis in the gas: the CH3S of CH3SH takes the place of H on Si, and that leaves with its H.", "about": "One reaction of two uncharged molecules in the gas. The first is a precursor for atomic layer or chemical vapour deposition, a fragment of one or the product of its earlier exchanges, and the other a co-reactant, etchant, by-product or radical that it may meet. Such reactions run where doses overlap, and are only analogues of those on a surface. The reaction was listed by rule, so the same pair may react faster in another way, and its molecules may never have been made. Each is taken as a monomer, though some, such as BH3 and many of Al's, dimerise. Formulas show which atoms are joined, and no multiple bonds.", "method": {"program": "PySCF 2.15.1, in Gaussian basis sets with density fitting. Elements beyond Kr have scalar-relativistic core potentials, and lighter ones no relativity.", "search": "The learned potential OrbMol-v2 searched each molecule's shapes, conformers and spins. It sought the path from random guesses with the bonds half made, and by drawing the free molecules together, and followed each saddle down on both sides. Isomers of one complex are taken to interconvert freely.", "structures": "The lowest few forms of each molecule and the lowest path's saddles were relaxed in ωB97X-D3(BJ), in def2-TZVP with def2-SVP on C and H. So were that path's intermediates, and the reactants' complex and the deepest one where the potential binds them by over 34 kJ/mol, in one whole spin. That functional also gave the harmonic vibrations (by finite differences), the dipoles, the Mayer bond orders and the Hirshfeld charges, whose free atoms are spherical, spin-restricted Hartree–Fock ones.", "energies": "Single points on those structures in def2-TZVPD, with no counterpoise correction. ωB97M-V is the main method, and each molecule has the spin that is lowest in it. Open shells are unrestricted, and so is a singlet saddle, pair's complex or molecule with a partly filled d shell, where ωB97X-D3(BJ) finds that lower. Those states were tested for stability only in that functional, from which the others start. The d⁰ molecules of Cr, Ru and Os were tested too, unless a doubt says otherwise, but are taken as open shells only where all four functionals prefer that by 8 kJ/mol or more, since exact exchange favours it. Other singlet molecules are restricted and untested. r²SCAN has no exact exchange, and usually puts barriers too low. Spin–orbit coupling is left out, but for the levels of free O, OH and halogen atoms, which are from separate first-order PBE0 runs in our DFT code.", "CCSD(T)": "On restricted Hartree–Fock orbitals with a frozen core, in def2-TZVPP, plus MP2's change on going to def2-QZVPP. It isn't extrapolated to a complete basis. Transition metals' outer s and p shells, and the d shells of Ga to Br and In to I, are correlated in these valence bases with no counterpoise correction, which overbinds their saddles and complexes (by up to 26 kJ/mol, or 39%, in a few tests in MP2).", "thermal_terms": "Ideal gases at 1 bar, of rigid rotors with unscaled harmonic vibrations, each in one conformer. The entropy of modes under about 100 cm⁻¹ is damped by Grimme's formula. All the methods share these terms.", "rates": "Transition-state theory from the free reactants over each saddle, with Eckart's tunnelling. That is in series with their meeting, as hard spheres 5 Å across, and with the products' parting, by detailed balance with such a meeting (or for a single product, with its falling apart at kT/h). They're forward rates, in the limit of high pressure, with any complex in a steady state. An error of 10 kJ/mol changes one eightfold at 300 °C. The shared entropies' error can be tenfold too, and isn't in the spread."}, "known_errors": ["Against measurements on small molecules, ωB97M-V missed three of our five marks. Its reaction enthalpies are off by 7 kJ/mol on average (8%) in 27 cases with no transition metal, which passed, and by 20 (24%) in 14 with one, which missed. Its 16 rates of abstraction are off threefold on average, which passed. Its 12 other rates are off twentyfold, and their changes between like cases by 106%, which missed. The worst are its only two of transition metals: Ti(NMe2)4 with NH3 is ten million times too slow, for no known reason, and Fe(CO)4 with H2, which changes spin, 20,000 times too fast. Its 20 activation energies are off by 7 kJ/mol (42%), which missed. In that order CCSD(T), which lacks that Ti case, is off by 6%, 16%, elevenfold, eightfold and 21%. Four more cases have no calculated rate. Nearly all the rates are of silanes and germanes, and none is of Mo, W, Ru, Rh or Ir, nor of an exchange between centres, a silylation, an addition to an oxo or a transfer of O.", "In 47 random cases with a rate, most of them small, a separate search from other random starts gave one over ten times higher in 1 (2%), by 300,000 times, and over ten times lower in 2.", "DFT refines only the potential's lowest saddle for a stage, unless that fails. "], "molecules": {"SiH3N(CH3)2": {"spin": "singlet", "reacting_bonds": ["Si–H 1.49 Å, order 0.95"], "charges_e": ["Si +0.34"], "dipole_D": 1.06, "symmetry_number": 1}, "CH3SH": {"spin": "singlet", "reacting_bonds": ["H–S 1.34 Å, order 0.98"], "dipole_D": 1.59, "symmetry_number": 1}, "SiH2(N(CH3)2)(SCH3)": {"spin": "singlet", "reacting_bonds": ["Si–S 2.13 Å, order 1.14"], "charges_e": ["Si +0.32"], "dipole_D": 2.35, "symmetry_number": 1}, "H2": {"spin": "singlet", "reacting_bonds": ["H–H 0.76 Å, order 1.00"], "dipole_D": 0.0, "symmetry_number": 2}}, "reaction_enthalpy_at_298_K_kJ_mol": {"ωB97M-V": -56.9, "PW6B95-D3(BJ)": -58.9, "PBE0-D3(BJ)": -60.1, "r²SCAN-D4": -63.8, "CCSD(T)": -57.5, "range": "6.9 kJ/mol, 12% of their mean size", "signs": "agree"}, "of_which_zero_point_kJ_mol": -10.6, "reaction_entropy_at_298_K_J_mol_K": -44.2, "ωB97M-V_reaction_free_energy_at_1_bar_kJ_mol": {"100 °C": -39.9, "200 °C": -35.0, "300 °C": -30.3, "400 °C": -25.7}, "paths": [{"whole_spin": "singlet", "tries": 160, "path": "The lowest found. A lower one may exist.", "stages": [{"saddle_between": "the reactants' complex and the products' complex, by descents on the potential, whose saddle is like this one", "imaginary_mode_cm-1": "1024i", "enthalpy_over_the_free_reactants_at_298_K_kJ_mol": {"ωB97M-V": 158.7, "PW6B95-D3(BJ)": 147.9, "PBE0-D3(BJ)": 134.3, "r²SCAN-D4": 129.8, "CCSD(T)": 163.1, "range": "33.3 kJ/mol, 23% of their mean size", "signs": "agree"}, "of_which_zero_point_kJ_mol": -2.0, "entropy_at_298_K_J_mol_K": -170.5, "parting": ["Si–H 1.77 Å, order 0.40", "H–S 1.74 Å, order 0.33"], "forming": ["Si–S 2.45 Å, order 0.64", "H–H 0.95 Å, order 0.44"], "other_bonds_between_the_two": ["Si–H 1.83 Å, order 0.19"], "charge_on_the_first_reactants_atoms_e": 0.1, "structure_Å": "C 0.00 0.00 0.00; H 0.23 0.83 0.70; H -0.37 -0.85 0.59; H 0.95 -0.30 -0.48; N -0.98 0.38 -1.00; C -0.54 1.47 -1.84; H 0.40 1.21 -2.36; H -1.30 1.69 -2.61; H -0.36 2.40 -1.27; Si -2.66 0.08 -0.76; H -2.75 1.53 0.25; H -2.57 -1.18 0.01; H -3.20 0.39 -2.10; C -4.71 -0.46 1.65; H -4.49 -1.53 1.62; H -3.86 0.06 2.13; H -5.60 -0.29 2.28; S -5.00 0.18 -0.01; H -3.67 1.28 0.19"}]}], "rates": {"°C": [100, 200, 300, 400], "log10_rate_constant_cm3_per_molecule_and_s": {"ωB97M-V": [-37.3, -32.6, -29.5, -27.2], "PW6B95-D3(BJ)": [-35.8, -31.4, -28.5, -26.4], "PBE0-D3(BJ)": [-33.9, -29.9, -27.2, -25.3], "r²SCAN-D4": [-33.2, -29.4, -26.8, -25.0], "CCSD(T)": [-37.9, -33.1, -29.9, -27.6], "range": [4.7, 3.7, 3.1, 2.6]}, "ωB97M-V_log10_chance_per_collision": [-27.9, -23.2, -20.2, -18.0], "ωB97M-V_limited_at_300_°C_by": "a saddle", "ωB97M-V_tunnelling_factor_at_the_highest_saddle": [2.1, 1.6, 1.3, 1.2]}, "run_times": ["search over shapes, conformers and spins, with the learned potential OrbMol-v2, 4 runs (2 to 17 atoms): 12 to 46 s each on 4 vCPUs (AMD EPYC, Intel Xeon).", "ωB97X-D3(BJ) relaxations and vibrations, and single points in four functionals, in PySCF, 3 runs (2 to 13 atoms): 8 to 245 s each on 4 vCPUs (AMD EPYC).", "ωB97X-D3(BJ) relaxations and vibrations, and single points in four functionals, in PySCF (17 atoms): 408 s on 8 vCPUs (AMD EPYC).", "search for a reaction's path, with the learned potential OrbMol-v2, 2 runs (19 atoms): 751 to 838 s each on 16 vCPUs (AMD EPYC).", "ωB97X-D3(BJ) saddle search and vibrations, and single points in four functionals, in PySCF (19 atoms): 589 s on 8 vCPUs (AMD EPYC).", "CCSD(T) in a triple-zeta basis, and MP2 in that and a quadruple-zeta one, in PySCF, 2 runs (17 to 19 atoms): 1,474 to 3,049 s each on 16 vCPUs (AMD EPYC).", "CCSD(T) in a triple-zeta basis, and MP2 in that and a quadruple-zeta one, in PySCF (13 atoms): 349 s on 8 vCPUs (AMD EPYC).", "CCSD(T) in a triple-zeta basis, and MP2 in that and a quadruple-zeta one, in PySCF, 2 runs (2 to 6 atoms): 4 to 28 s each on 4 vCPUs (AMD EPYC)."]}